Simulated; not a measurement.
{"formula": "Ti8Ni3Ag", "space_group": "P4/mmm", "property": "Bader charges", "method": {"name": "r²SCAN, with Bader's analysis of an all-electron density by linearised augmented plane waves (LAPW), on the structure that was relaxed by PAW", "program": "The DFT code, after a first analysis in the DFT code", "known_error": "LAPW is used since a first analysis by PAW showed a very flat density between the atoms. There a small change of the density can create, remove or multiply the electrons outside the atoms, and the DFT code warns that even a small error or strain can change an atom's charge by over 1 e. We give no figure for LAPW's own error, and these values are for one functional, one volume and one k-mesh, and for its default basis. A larger basis can still change or remove a faint maximum."}, "notes": ["Sites are numbered by element in the order of the structure's list, and are given only where an element's atoms differ by 0.05 e or more.", "A Bader charge is not an oxidation state: in a salt it's usually smaller, and in an alloy it also counts how the atoms share the space.", "Our own script averages the atoms' charges, and gives any maximum of the density on a bond between two like atoms of a non-metal or metalloid to those atoms.", "Electrons between the atoms, as in an electride, count as an atom's unless the density has a maximum there."], "caution": "The crystal's structure or ground state is in some doubt; see the notes after the results.", "structure": {"cell": {"a": 2.978, "c": 20.474}, "sites": [["Ti", "2g", 0, 0, 0.1634], ["Ti", "2g", 0, 0, 0.313], ["Ti", "2h", 0.5, 0.5, 0.0748], ["Ti", "2h", 0.5, 0.5, 0.4025], ["Ni", "1a", 0, 0, 0], ["Ni", "2h", 0.5, 0.5, 0.2389], ["Ag", "1b", 0, 0, 0.5]], "relaxed_in": "r²SCAN", "starting_structure": "a guess, made by putting other elements into another crystal's structure, and relaxing or resizing it with learned potentials"}, "values": {"mean_charges_e": {"Ti": 0.76, "Ni": -1.42, "Ag": -1.02}, "charges_of_unlike_sites_e": {"Ti1": 0.82, "Ti2": 0.86, "Ti3": 0.83, "Ti4": 0.53}, "mean_basin_volumes_Å3": {"Ti": 12.9, "Ni": 17.7, "Ag": 22.1}, "electrons_outside_the_atoms_per_formula_unit": 0.8}, "ground_state": {"method": "r²SCAN", "program": "dft", "energy_above_hull_meV_per_atom": 0, "magnetic_order": "antiferromagnetic", "kind_of_order_is_decided_in_this_method": false}, "notes_on_the_results": {"notes": ["The density has maxima away from the nuclei, whose 0.80 electrons per formula unit belong to no atom.", "Those maxima are faint: on the way to a nearby nucleus the density falls by at most 0.46%. The charges of a formula unit's atoms add up to the electrons outside the atoms, and so depend on them too.", "Without the faint maxima, the charge of one of Ti's sites would be about 0.12 e lower, by a rough estimate that shares each maximum equally among its nearest atoms.", "A run by PAW on the same build, with a cutoff of 700 eV, has 0.75 electrons per formula unit outside the atoms, and the same charges within 0.02 e.", "The LAPW run was spin-polarised, and its cell of 24 atoms ended with an absolute magnetisation of 3.31 μB, for the first analysis's 2.70. Its warning lost_moment compares with the moments that it began with.", "The remaining notes are on the crystal's structure and ground state.", "The magnetic order is undecided, since the lowest states are too close to rank with confidence. Only some starts reach its moments, and DFT often gives such a metal moments that the real one lacks, so this one's may not be real."]}, "run_times": {"this_property": ["r²SCAN single point with Bader charges (24 atoms, 288 k-points, spin-polarised): 6.2 min on 16 vCPUs (AMD EPYC).", "r²SCAN all-electron LAPW single point with Bader charges (24 atoms, 288 k-points, spin-polarised): 9.0 min on 16 vCPUs (Intel Xeon).", "r²SCAN single point with Bader charges (24 atoms, 288 k-points, spin-polarised, 700 eV cutoff): 3.5 min on 16 vCPUs (Intel Xeon).", "Together these used 5.0 vCPU-hours."]}}